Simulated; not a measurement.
{"property": "how strain changes a point defect's energies", "host": "4H-SiC", "formula": "SiC", "defect": "F on a site of C paired with an interstitial O", "symbol": "F_C–O_i", "method": "Plane-wave PAW DFT, in a supercell of 400 sites with one k-point at Γ, Gaussian smearing of 0.01 eV and no symmetry, at 0 K and without vibrations, dispersion or spin–orbit coupling. Each charge starts from its own lowest site, structure and spin, which a search of many sites, rebonded shapes and random moves had found in r²SCAN and HSE06, without strain and with an older build. HSE06 relaxed the atoms to 0.005 eV/Å without strain, and to 0.01 at each strain of the series. DD-r²SCAN and r²SCAN each moved the atoms again, without strain. Each method has its own lattice and elastic constants, and its cutoff's middle is 510 eV in HSE06, 570 eV in DD-r²SCAN and 570 eV in r²SCAN. DD-r²SCAN is a dielectric-dependent global hybrid on r²SCAN, whose 15.1% of exact exchange is the inverse of r²SCAN's optical permittivity. G₀W₀ gives only the slope of the host's gap, on r²SCAN's orbitals and lattice and among 6×6×2 k-points. Each relaxed cell was searched for lower electronic states, with an open shell's net spin held. A strained one starts from the unstrained structure and magnetic order, so another form may come lower under strain. Dipoles come from the stress less the perfect supercell's, averaged over the defect's own symmetry. Charged formation energies have Kumagai and Oba's correction, with r²SCAN's static permittivity and its slope in the strain. Their dipoles take the band edge's own slope, in place of the program's estimated offset.", "known_error": "Against measurements, and as a share of their mean size, HSE06 missed the volumes of 12 dopants in Si, Ge, GaAs and diamond by 20% on average, the pressure shifts of 16 levels in Si, Ge, GaAs and InP by 19%, and the traceless dipoles of 6 defects in Si and diamond by 26%, with every clear sign right. Most of those levels' shifts are largely the band's own. No other host was checked, and so no oxide or nitride.", "definitions": "Strain and stress are positive in tension. The conventional cell's a lies along x and its b in the plane of x and y, and tensors are listed as xx, yy, zz, yz, xz and xy. The elastic dipole is minus the formation energy's slope in the strain, with the atoms' chemical potentials fixed. The relaxation volume is that energy's slope in the pressure, where 1 Å³ is 6.24 meV/GPa. It's the crystal's change of volume at a fixed number of sites. An atom's listed neighbours are only its nearest, and may leave out bonds that are over about a tenth longer. A charged defect's values depend on where its electrons go, and have the Fermi level tied to the valence band's top unless they name the conduction band. Where a strain splits either edge, dipoles and slopes take its mean, while the series takes the highest valence state and the lowest conduction one. Under biaxial strain the crystal is a film on the named plane with a free face, and under uniaxial stress a bar along the named direction with free sides, both by linear elasticity. Planes or directions that are alike in HSE06 are listed apart where another method tells them apart. They may be alike only by chance. Otherwise that method's state has less symmetry, or a slight distortion was averaged away in HSE06, and then which of them is singled out is arbitrary. Slopes are for the printed orientation under each equivalent plane or direction. The series takes at each sign the one that lowers the energy most, as if the defect could turn. Each charge is oriented and turned by itself, so the difference of two charges' printed slopes needn't be a level's. The values hold only for the printed form and its copies under the host's symmetry. Any form on an unlike site or along an unlike bond (basal instead of along c, or the reverse) wasn't strained, though it can lie close in energy and have slopes of the other sign.", "notes": [], "host_crystal": {"space_group": "P6_3mc", "a_b_c_Å": {"HSE06": [3.073, 3.073, 10.056], "DD-r²SCAN": [3.069, 3.069, 10.048], "r²SCAN": [3.078, 3.078, 10.077]}, "volume_per_atom_Å3": {"HSE06": 10.28, "DD-r²SCAN": 10.25, "r²SCAN": 10.33}, "bulk_modulus_GPa": {"HSE06": 232, "DD-r²SCAN": 235, "r²SCAN": 227}, "elastic_constants_in_HSE06_GPa": {"C11": 528, "C12": 115, "C13": 57, "C33": 577, "C44": 171, "C66": 207}, "band_gap_eV": {"HSE06": 3.15, "DD-r²SCAN": 3.51, "r²SCAN": 2.61}, "gap_under_pressure_meV_per_GPa": {"HSE06": 2.3, "DD-r²SCAN": 3.0, "r²SCAN": 2.3, "G₀W₀": 4.4}, "dipole_to_add_per_unit_charge_for_the_conduction_band_in_HSE06_eV": [-2.6, -2.6, 6.8, 0.0, 0.0, 0.0]}, "states": [{"charge": 1, "net_spin_μB": 0, "structure_in_HSE06": {"point_group_within_0.1_Å": "m", "in_words": "One O lies between the sites, with 2 Si at 1.64 Å. One F lies between the sites, with 2 Si at 1.74 to 1.76 Å and 1 O at 2.07 Å. A site of C, which in the perfect crystal has 4 neighbours at a mean 1.88 Å, is empty, with 4 Si at 2.04 to 2.24 Å from its middle. The host's other largest moves are Si by 0.37 Å and Si by 0.30 Å.", "nearest_atoms_Å": ["O -0.68 0.39 0.59", "F 0.76 -0.44 -0.65", "Si -1.78 -0.80 0.81", "Si -0.20 1.94 0.81", "Si 1.72 -0.99 0.69", "Si 0.01 -0.01 -2.18"]}, "Bader_charges_and_volumes_in_HSE06": "O -1.70 e and 11.6 Å³; F -0.97 e and 9.2 Å³; the perfect host's C -2.87 e and 16.3 Å³; the perfect host's Si +2.87 e and 4.3 Å³", "elastic_dipole_eV": {"HSE06": [18.6, 10.5, 12.3, 2.7, -4.7, -7.0], "DD-r²SCAN": [18.8, 10.3, 12.2, 2.8, -4.9, -7.3], "r²SCAN": [18.7, 10.4, 12.2, 2.7, -4.6, -7.1]}, "relaxation_volume_Å3": {"HSE06": 9.5, "DD-r²SCAN": 9.4, "r²SCAN": 9.7}, "relaxation_volume_with_the_Fermi_level_at_the_conduction_band_Å3": {"HSE06": 9.9, "DD-r²SCAN": 9.9, "r²SCAN": 10.1}, "slopes_of_the_formation_energy": {"meV_per_%_of_biaxial_strain": {"(0 0 1)": {"HSE06": -267, "DD-r²SCAN": -268, "r²SCAN": -270}}, "meV_per_%_of_strain_under_uniaxial_stress": {"[1 0 0], [0 1 0]": {"HSE06": -155, "DD-r²SCAN": -158, "r²SCAN": -157}, "[1 1 0]": {"HSE06": -8, "DD-r²SCAN": -5, "r²SCAN": -9}}}}, {"charge": 0, "net_spin_μB": 1, "structure_in_HSE06": {"point_group_within_0.04_Å": "m", "in_words": "One O has 2 Si at 1.64 Å, and lies 0.82 Å from a site of C, which in the perfect crystal has 4 neighbours at a mean 1.88 Å. One F lies between the sites, with 2 Si at 1.76 to 1.77 Å and 1 O at 2.09 Å. The host's other largest moves are Si by 0.34 Å and Si by 0.34 Å. The largest moments, in μB, are 0.11 on Si and 0.11 on Si.", "nearest_atoms_Å": ["O -0.74 -0.43 -0.60", "F 0.74 0.43 0.60", "Si -1.84 -1.06 0.42", "Si -0.28 -0.16 -2.16", "Si -0.10 1.98 0.64", "Si 1.67 -1.07 0.64"]}, "Bader_charges_and_volumes_in_HSE06": "O -1.70 e and 11.7 Å³; F -0.98 e and 9.1 Å³", "elastic_dipole_eV": {"HSE06": [17.5, 15.3, 11.8, 2.8, 4.9, 1.9], "DD-r²SCAN": [19.3, 14.2, 13.3, 2.6, 5.8, 2.7], "r²SCAN": [18.1, 14.6, 12.2, 2.7, 5.2, 2.3]}, "relaxation_volume_Å3": {"HSE06": 10.2, "DD-r²SCAN": 10.6, "r²SCAN": 10.6}, "slopes_of_the_formation_energy": {"meV_per_%_of_biaxial_strain": {"(0 0 1)": {"HSE06": -305, "DD-r²SCAN": -311, "r²SCAN": -306}}, "meV_per_%_of_strain_under_uniaxial_stress": {"[1 0 0]": {"HSE06": -134, "DD-r²SCAN": -155, "r²SCAN": -143}, "[1 1 0]": {"HSE06": -134, "DD-r²SCAN": -137, "r²SCAN": -136}, "[0 1 0]": {"HSE06": -94, "DD-r²SCAN": -81, "r²SCAN": -88}}}}], "levels": [{"transition": "(+1/0)", "above_the_valence_band_eV": {"HSE06": 2.78, "DD-r²SCAN": 2.95, "r²SCAN": 2.3}, "growth_of_its_distance_from_the_valence_band_meV_per_GPa": {"HSE06": 5, "DD-r²SCAN": 8, "r²SCAN": 5}, "growth_of_its_distance_from_the_conduction_band_meV_per_GPa": {"HSE06": -2, "DD-r²SCAN": -5, "r²SCAN": -3}}], "agreement_of_the_methods": "Each of the defect's volumes and slopes has 3 methods. Of the 12 that aren't close to zero, they agree on every sign, and their range is a median 4% of the largest size. They agree on the order of the charges' volumes.", "series_in_HSE06": {"hydrostatic_pressure": {"volume_change_%": [-1.5, 0.0, 1.5], "pressure_GPa": [3.6, 0.0, -3.38], "band_gap_eV": [3.153, 3.146, 3.138], "charge_+1": {"change_in_formation_energy_meV": [210, 0, -204], "the_same_at_the_conduction_band_meV": [217, 0, -212], "mean_distance_from_O_to_its_2_nearest_Si_Å": [1.631, 1.635, 1.639], "mean_distance_from_F_to_its_2_nearest_Si_Å": [1.74, 1.748, 1.756]}, "charge_0": {"change_in_formation_energy_meV": [226, 0, -220], "mean_distance_from_O_to_its_2_nearest_Si_Å": [1.634, 1.637, 1.64], "mean_distance_from_F_to_its_2_nearest_Si_Å": [1.757, 1.766, 1.775]}, "(+1/0)_above_the_valence_band_eV": [2.792, 2.777, 2.76]}, "biaxial_strain_on_(0 0 1)": {"strain_%": [-2.0, -1.0, 0.0, 1.0, 2.0], "stress_GPa": [-13.7, -6.58, 0.0, 6.06, 11.62], "volume_change_per_unit_strain": 1.8, "band_gap_eV": [2.986, 3.073, 3.146, 3.145, 3.042], "rise_of_the_valence_top_beyond_its_mean_slope_meV": [13, 3, 0, 64, 161], "charge_+1": {"change_in_formation_energy_meV": [484, 259, 0, -212, -401], "the_same_at_the_conduction_band_meV": [324, 186, 0, -213, -505], "mean_distance_from_O_to_its_2_nearest_Si_Å": [1.649, 1.632, 1.635, 1.641, 1.649], "mean_distance_from_F_to_its_2_nearest_Si_Å": [1.743, 1.743, 1.748, 1.754, 1.762]}, "charge_0": {"change_in_formation_energy_meV": [576, 297, 0, -311, -634], "mean_distance_from_O_to_its_2_nearest_Si_Å": [1.633, 1.635, 1.637, 1.639, 1.642], "mean_distance_from_F_to_its_2_nearest_Si_Å": [1.735, 1.75, 1.766, 1.783, 1.8]}, "(+1/0)_above_the_valence_band_eV": [2.869, 2.815, 2.777, 2.677, 2.544]}, "uniaxial_stress_along_[1 0 0]_unless_another_is_named": {"strain_%": [-1.0, 0.0, 1.0], "stress_GPa": [-5.12, 0.0, 4.87], "volume_change_per_unit_strain": 0.71, "band_gap_eV": [3.04, 3.146, 3.069], "rise_of_the_valence_top_beyond_its_mean_slope_meV": [55, 0, 50], "charge_+1": {"direction": ["[1 1 0]", null, "[1 0 0]"], "change_in_formation_energy_meV": [61, 0, -110], "the_same_at_the_conduction_band_meV": [-45, 0, -187], "mean_distance_from_O_to_its_2_nearest_Si_Å": [1.628, 1.635, 1.635], "mean_distance_from_F_to_its_2_nearest_Si_Å": [1.746, 1.748, 1.751]}, "charge_0": {"direction": ["[0 1 0]", null, "[1 0 0]"], "change_in_formation_energy_meV": [86, 0, -142], "mean_distance_from_O_to_its_2_nearest_Si_Å": [1.635, 1.637, 1.636], "mean_distance_from_F_to_its_2_nearest_Si_Å": [1.752, 1.766, 1.776]}, "(+1/0)_above_the_valence_band_eV": [2.802, 2.777, 2.745]}}, "run_times": ["HSE06 relaxation and search for lower states of the perfect supercell, in the DFT code (400 atoms): 40 s on one H200.", "HSE06 relaxation and search for lower states, in the DFT code, 2 runs (401 atoms): 49 to 55 s each on one H200.", "HSE06 relaxations and searches for lower states under strain of the perfect supercell, in the DFT code, 3 runs (400 atoms): 72 to 78 s each on one H200.", "HSE06 relaxations and searches for lower states under strain of the perfect supercell, in the DFT code, 2 runs (400 atoms): 73 to 140 s each on one H100.", "HSE06 relaxations and searches for lower states under strain, in the DFT code, 2 runs (401 atoms): 256 to 313 s each on one H200.", "DD-r²SCAN relaxation and search for lower states of the perfect supercell, in the DFT code (400 atoms): 55 s on one H200.", "DD-r²SCAN relaxation and search for lower states, in the DFT code, 2 runs (401 atoms): 55 to 107 s each on one H200.", "r²SCAN relaxation and search for lower states of the perfect supercell, in the DFT code (400 atoms): 135 s on 16 vCPUs (AMD EPYC).", "r²SCAN relaxation and search for lower states, in the DFT code, 2 runs (401 atoms): 208 to 1,010 s each on 16 vCPUs (AMD EPYC)."]}